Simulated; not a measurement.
{"subject": "a clean grain boundary", "material": "NiSi2 (fluorite)", "boundary": "Σ83 (735)[11-2] symmetric tilt boundary", "method": "Plane-wave PAW DFT in our DFT code, at 0 K, without vibrations or spin–orbit coupling. The cell is a periodic bicrystal of 120 atoms, with two equivalent boundaries about 12 Å apart. r²SCAN relaxed its atoms (to 0.01 eV/Å, from a shaken start in place of the program's test for saddles) and its third vector, with the other two held at r²SCAN's bulk lattice. The boundary's energy is the bicrystal's excess over the perfect crystal, on the same k-points in the plane. The work of separation is the energy to part one boundary into two faces in the same repeat, so it has no plastic work and no larger reconstruction. The faces are as the cut leaves them, and may keep part of the boundary. r²SCAN relaxed the faces on a coarser mesh, and their energy is on the bicrystal's. The values in PBEsol and RPBE are single points on r²SCAN's structures, scaled evenly to each method's own bulk volume. The bicrystal's mesh has 50 k-points, a Gaussian smearing of 0.15 eV is extrapolated to none, and the smooth cutoff's middle is 480 eV in r²SCAN, 450 eV in PBEsol and 450 eV in RPBE. The search for lower electronic states was on for these energies.", "search": "Potentials only proposed the structures. 944 trials, many with annealing, varied the grains' slide and the boundary's number of atoms, in repeats of up to 2 coincidence cells, at the crystal's own composition. Most ran on the learned potential NEP89, and the learned potential PET-MAD ranked the best. The first two searches, which were independent, ended on the same energy. r²SCAN relaxed 4 candidates, and this is the lowest that ended soundly, or the simplest within 0.003 J/m² plus 0.7% of it. The cut is the weakest that the potential found among 118 flat and wavy ones.", "lab_check": "Our energies of conducting compounds' boundaries have no lab check, as we found no usable measurement.", "our_tests": "These are of samples from all our crystals. Of 62 boundaries searched again, about three times as long and from other seeds, 4 fell by 3 to 5% in energy and no other by over 1%. In 30, grains 1.7 times as thick changed the energy by 1.3% on average (at most 6.5%), and the excess volume by 0.03 Å (10% of its mean). Relaxing 13 again, with no symmetry and the program's own tolerances and test for saddles, left 12 within 0.5%, while one grain of the other transformed. On six, VASP's r²SCAN was within 3% of our DFT code's in the work of separation, and in the energy within 4%, or 0.003 J/m² for a twin of 0.02.", "doubts": ["Its work of separation is an upper bound, as a larger repeat or a further search may find a weaker cut."], "geometry": {"relation": "The upper grain is the lower one turned by 180° about the boundary's normal.", "disorientation_deg": 42.7, "lower_grain's_directions": {"x": "[11-2]", "y": "[-11 19 4]"}, "r²SCAN_lattice_constants_A": [5.386, 5.386, 5.386], "in_series": ["symmetric tilt about [11-2], at 143.8° (the tilt angle, which is 0° on (1-10))"]}, "boundary_energy_J_m2": {"r²SCAN": 0.989, "PBEsol": 0.949, "RPBE": 0.827}, "work_of_separation_J_m2": {"r²SCAN": 1.72, "PBEsol": 2.0, "RPBE": 1.32}, "agreement": "The methods agree on the sign of the boundary's energy, and span 16% of r²SCAN's value. The methods agree on the sign of the work of separation, and span 40% of r²SCAN's value.", "r²SCAN_form": {"about": "A bond joins unlike atoms within 2.92 Å, so any between like atoms go uncounted. An atom is disturbed if its nearest shells, of twelve or more atoms, lie, as a root mean square, over a tenth of the shortest bond from their places in either grain. A hole's radius is the distance from its middle to the nearest nucleus. Counts are for one boundary.", "excess_volume_A3_per_A2": 0.27, "repeat_in_coincidence_cells": 1, "repeat's_area_A2": 66.1, "the_boundary's_plane_is": "no mirror or glide plane", "disturbed_atoms_per_nm2": 45.4, "net_bonds_missing_per_nm2": 7.6, "bonds_cut_in_separation_per_nm2": 13.6, "shortest_distances_A": {"bicrystal": {"Ni–Ni": 2.52, "Ni–Si": 2.22, "Si–Si": 2.26}, "bulk": {"Ni–Ni": 3.81, "Ni–Si": 2.33, "Si–Si": 2.69}}, "roomiest_hole's_radius_A": {"bicrystal": 2.44, "bulk": 2.33}}, "r²SCAN_sites": {"about": "The 12 most disturbed of the boundary's unlike sites, and then the bulk's.", "columns": ["element", "height_over_the_boundary_A", "in_each_repeat", "bonds", "shortest_bond_A", "mean_bond_A", "voronoi_volume_A3"], "rows": [["Si", -0.18, 1, 3, 2.29, 2.32, 16.6], ["Ni", -0.2, 1, 7, 2.24, 2.29, 11.7], ["Si", -0.18, 1, 4, 2.27, 2.29, 13.2], ["Si", -0.19, 1, 5, 2.36, 2.43, 14.7], ["Ni", -0.23, 1, 9, 2.32, 2.46, 12.3], ["Si", 0.95, 1, 3, 2.28, 2.3, 14.5], ["Si", -0.56, 1, 3, 2.34, 2.42, 17.2], ["Si", -1.32, 1, 3, 2.28, 2.3, 14.5], ["Si", 1.1, 1, 3, 2.36, 2.4, 16.3], ["Si", -1.47, 1, 3, 2.36, 2.38, 15.5], ["Ni", 1.07, 1, 7, 2.22, 2.32, 11.3], ["Si", 1.11, 1, 4, 2.31, 2.35, 13.8], ["Ni", "bulk", null, 8, 2.33, 2.33, 11.0], ["Si", "bulk", null, 4, 2.33, 2.33, 14.0]]}, "r²SCAN_other_forms": [{"repeat_in_coincidence_cells": 1, "boundary_energy_J_m2": 1.084, "excess_volume_A3_per_A2": 0.34}, {"repeat_in_coincidence_cells": 1, "boundary_energy_J_m2": 1.133, "excess_volume_A3_per_A2": 0.31}], "r²SCAN_structure": {"about": "The relaxed bicrystal, in Cartesian Å. One boundary lies at z = 12.09, and the other at about 0.", "cell": [[6.597, 0.0, 0.0], [-1.099, 10.016, 0.0], [0.0, 0.0, 24.182]], "atoms": ["Si 0.56 3.36 0.95", "Ni -0.55 5.38 1.07", "Si 3.82 1.40 1.10", "Si 4.85 7.40 1.11", "Ni 2.83 3.58 1.38", "Si 1.78 5.65 1.52", "Si -0.51 9.66 1.92", "Ni 6.04 1.69 2.03", "Si 4.94 3.75 2.19", "Si 2.74 7.93 2.30", "Ni 1.70 9.95 2.64", "Si 1.71 1.96 2.67", "Si -0.55 6.10 3.17", "Ni 4.92 8.13 3.31", "Si 4.97 0.16 3.37", "Si 2.79 4.27 3.59", "Ni 1.71 6.34 3.75", "Si 0.57 8.38 3.91", "Si 6.03 2.45 4.22", "Ni 4.94 4.49 4.45", "Si 3.85 6.57 4.59", "Si 2.78 0.66 4.81", "Ni 1.65 2.71 4.89", "Si 0.58 4.77 5.07", "Si 4.94 8.87 5.46", "Ni 4.96 0.91 5.60", "Si 3.83 2.94 5.74", "Si 1.68 7.08 5.97", "Ni 0.56 9.11 6.13", "Si 0.58 1.15 6.25", "Si 4.93 5.26 6.63", "Ni 3.85 7.31 6.83", "Si 2.74 9.37 6.93", "Si 1.65 3.46 7.12", "Ni 0.56 5.53 7.26", "Si -0.53 7.57 7.50", "Si 4.95 1.64 7.80", "Ni 3.80 3.67 7.97", "Si 2.71 5.74 8.12", "Si 0.55 9.85 8.35", "Ni 0.60 1.89 8.41", "Si 6.06 3.93 8.54", "Si 3.80 8.06 9.04", "Ni 3.81 0.09 9.14", "Si 2.75 2.12 9.41", "Si 0.56 6.26 9.52", "Ni -0.53 8.33 9.70", "Si 6.04 0.35 9.78", "Si 3.73 4.40 10.19", "Ni 2.67 6.45 10.32", "Si 0.64 2.63 10.61", "Si 1.66 8.56 10.62", "Ni 6.04 4.64 10.64", "Si 4.94 6.67 10.78", "Si 3.80 0.77 11.53", "Ni 2.66 2.89 11.86", "Ni 6.09 1.10 11.89", "Si 1.52 4.97 11.90", "Si 4.97 3.07 11.91", "Si -0.51 9.10 11.91", "Si 4.94 6.66 13.04", "Ni 6.05 4.64 13.16", "Si 1.68 8.62 13.19", "Si 0.65 2.61 13.20", "Ni 2.67 6.44 13.47", "Si 3.72 4.37 13.61", "Si 6.01 0.35 14.01", "Ni -0.54 8.33 14.12", "Si 0.56 6.27 14.28", "Si 2.75 2.08 14.39", "Ni 3.80 0.06 14.73", "Si 3.79 8.06 14.76", "Si 6.05 3.92 15.26", "Ni 0.57 1.89 15.40", "Si 0.53 9.85 15.46", "Si 2.70 5.75 15.68", "Ni 3.79 3.68 15.84", "Si 4.93 1.64 16.00", "Si -0.54 7.57 16.31", "Ni 0.55 5.52 16.54", "Si 1.64 3.45 16.68", "Si 2.72 9.36 16.90", "Ni 3.84 7.31 16.98", "Si 4.92 5.25 17.16", "Si 0.56 1.14 17.56", "Ni 0.54 9.10 17.70", "Si 1.67 7.08 17.83", "Si 3.81 2.94 18.06", "Ni 4.93 0.91 18.22", "Si 4.92 8.87 18.34", "Si 0.57 4.76 18.72", "Ni 1.64 2.70 18.92", "Si 2.76 0.65 19.02", "Si 3.85 6.56 19.21", "Ni 4.94 4.49 19.35", "Si 6.02 2.44 19.59", "Si 0.55 8.38 19.89", "Ni 1.70 6.34 20.06", "Si 2.78 4.27 20.21", "Si 4.94 0.17 20.44", "Ni 4.90 8.13 20.50", "Si -0.57 6.09 20.63", "Si 1.70 1.96 21.13", "Ni 1.68 9.93 21.23", "Si 2.74 7.90 21.50", "Si 4.94 3.76 21.61", "Ni 6.03 1.69 21.79", "Si -0.55 9.67 21.87", "Si 1.77 5.62 22.28", "Ni 2.82 3.56 22.41", "Si 4.86 7.38 22.70", "Si 3.84 1.46 22.71", "Ni -0.54 5.38 22.73", "Si 0.56 3.35 22.87", "Si 1.70 9.24 23.62", "Ni 2.84 7.12 23.95", "Ni -0.60 8.92 23.98", "Si 3.98 5.05 23.99", "Si 0.52 6.95 24.00", "Si 6.01 0.92 24.00"]}, "run_times": ["search for the boundary's low forms, on the learned potential NEP89 (in LAMMPS) and the learned potential PET-MAD, 2 runs: 649 to 1,458 s each on 16 vCPUs (AMD EPYC, Intel Xeon).", "r²SCAN relaxation of the bulk, in our DFT code (3 atoms): 19 s on 16 vCPUs (AMD EPYC).", "r²SCAN relaxation of one form of the boundary, with single points of it and of the perfect crystal, in our DFT code, 3 runs (120 atoms): 357 to 518 s each on 16 vCPUs (AMD EPYC).", "r²SCAN relaxation of one form of the boundary, with single points of it and of the perfect crystal, in our DFT code (246 atoms): 563 s on 32 vCPUs (Intel Xeon).", "r²SCAN single points of the bicrystal and the perfect crystal, in our DFT code, 3 runs (120 atoms): 562 to 594 s each on 32 vCPUs (AMD EPYC, Intel Xeon).", "search for the weakest cut, on the learned potential PET-MAD (120 atoms): 231 s on 16 vCPUs (AMD EPYC).", "r²SCAN relaxation and single point of the cleaved cell, in our DFT code (120 atoms): 629 s on 32 vCPUs (AMD EPYC).", "PBEsol relaxation of the bulk, in our DFT code (3 atoms): 17 s on 16 vCPUs (AMD EPYC).", "PBEsol single points of the bicrystal and the perfect crystal, in our DFT code (120 atoms): 562 s on 16 vCPUs (AMD EPYC).", "PBEsol single point of the cleaved cell, in our DFT code (120 atoms): 247 s on 32 vCPUs (Intel Xeon).", "RPBE relaxation of the bulk, in our DFT code (3 atoms): 24 s on 16 vCPUs (AMD EPYC).", "RPBE single points of the bicrystal and the perfect crystal, in our DFT code (120 atoms): 443 s on 16 vCPUs (AMD EPYC).", "RPBE single point of the cleaved cell, in our DFT code (120 atoms): 233 s on 32 vCPUs (AMD EPYC)."]}